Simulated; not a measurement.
{"reaction": "RhCl(PF3)2 + BH3 → RhH(PF3)2 + BH2Cl", "what": "Exchange of ligands in the gas: Cl on Rh changes places with H on the B of BH3.", "about": "One reaction of two uncharged molecules in the gas. The first is a precursor for atomic layer or chemical vapour deposition, a fragment of one or the product of its earlier exchanges, and the other a co-reactant, etchant, by-product or radical that it may meet. Such reactions run where doses overlap, and are only analogues of those on a surface. The reaction was listed by rule, so the same pair may react faster in another way, and its molecules may never have been made. Each is taken as a monomer, though some, such as BH3 and many of Al's, dimerise. Formulas show which atoms are joined, and no multiple bonds.", "method": {"program": "PySCF 2.15.1, in Gaussian basis sets with density fitting. Elements beyond Kr have scalar-relativistic core potentials, and lighter ones no relativity.", "search": "The learned potential OrbMol-v2 searched each molecule's shapes, conformers and spins. It sought the path from random guesses with the bonds half made, and by drawing the free molecules together, and followed each saddle down on both sides. Isomers of one complex are taken to interconvert freely.", "structures": "The lowest few forms of each molecule and the lowest path's saddles were relaxed in ωB97X-D3(BJ), in def2-TZVP with def2-SVP on C and H. So were that path's intermediates, and the reactants' complex and the deepest one where the potential binds them by over 34 kJ/mol, in one whole spin. That functional also gave the harmonic vibrations (by finite differences), the dipoles, the Mayer bond orders and the Hirshfeld charges, whose free atoms are spherical, spin-restricted Hartree–Fock ones.", "energies": "Single points on those structures in def2-TZVPD, with no counterpoise correction. ωB97M-V is the main method, and each molecule has the spin that is lowest in it. Open shells are unrestricted, and so is a singlet saddle, pair's complex or molecule with a partly filled d shell, where ωB97X-D3(BJ) finds that lower. Those states were tested for stability only in that functional, from which the others start. The d⁰ molecules of Cr, Ru and Os were tested too, unless a doubt says otherwise, but are taken as open shells only where all four functionals prefer that by 8 kJ/mol or more, since exact exchange favours it. Other singlet molecules are restricted and untested. r²SCAN has no exact exchange, and usually puts barriers too low. Spin–orbit coupling is left out, but for the levels of free O, OH and halogen atoms, which are from separate first-order PBE0 runs in our DFT code.", "CCSD(T)": "On restricted Hartree–Fock orbitals with a frozen core, in def2-TZVPP, plus MP2's change on going to def2-QZVPP. It isn't extrapolated to a complete basis. Transition metals' outer s and p shells, and the d shells of Ga to Br and In to I, are correlated in these valence bases with no counterpoise correction, which overbinds their saddles and complexes (by up to 26 kJ/mol, or 39%, in a few tests in MP2).", "thermal_terms": "Ideal gases at 1 bar, of rigid rotors with unscaled harmonic vibrations, each in one conformer. The entropy of modes under about 100 cm⁻¹ is damped by Grimme's formula. All the methods share these terms.", "rates": "Transition-state theory from the free reactants over each saddle, with Eckart's tunnelling. That is in series with their meeting, as hard spheres 5 Å across, and with the products' parting, by detailed balance with such a meeting (or for a single product, with its falling apart at kT/h). They're forward rates, in the limit of high pressure, with any complex in a steady state. An error of 10 kJ/mol changes one eightfold at 300 °C. The shared entropies' error can be tenfold too, and isn't in the spread."}, "known_errors": ["Against measurements on small molecules, ωB97M-V missed three of our five marks. Its reaction enthalpies are off by 7 kJ/mol on average (8%) in 27 cases with no transition metal, which passed, and by 20 (24%) in 14 with one, which missed. Its 16 rates of abstraction are off threefold on average, which passed. Its 12 other rates are off twentyfold, and their changes between like cases by 106%, which missed. The worst are its only two of transition metals: Ti(NMe2)4 with NH3 is ten million times too slow, for no known reason, and Fe(CO)4 with H2, which changes spin, 20,000 times too fast. Its 20 activation energies are off by 7 kJ/mol (42%), which missed. In that order CCSD(T), which lacks that Ti case, is off by 6%, 16%, elevenfold, eightfold and 21%. Four more cases have no calculated rate. Nearly all the rates are of silanes and germanes, and none is of Mo, W, Ru, Rh or Ir, nor of an exchange between centres, a silylation, an addition to an oxo or a transfer of O.", "In 47 random cases with a rate, most of them small, a separate search from other random starts gave one over ten times higher in 1 (2%), by 300,000 times, and over ten times lower in 2.", "DFT refines only the potential's lowest saddle for a stage, unless that fails. "], "molecules": {"RhCl(PF3)2": {"spin": "singlet", "reacting_bonds": ["Rh–Cl 2.26 Å, order 0.86"], "charges_e": ["Rh +0.13"], "dipole_D": 2.99, "symmetry_number": 1}, "BH3": {"spin": "singlet", "reacting_bonds": ["B–H 1.20 Å, order 0.98"], "charges_e": ["B +0.18"], "dipole_D": 0.0, "symmetry_number": 6}, "RhH(PF3)2": {"spin": "singlet", "reacting_bonds": ["Rh–H 1.63 Å, order 0.71"], "charges_e": ["Rh +0.07"], "dipole_D": 2.06, "symmetry_number": 1}, "BH2Cl": {"spin": "singlet", "reacting_bonds": ["B–Cl 1.74 Å, order 1.32"], "charges_e": ["B +0.17"], "dipole_D": 0.64, "symmetry_number": 2}}, "reaction_enthalpy_at_298_K_kJ_mol": {"ωB97M-V": -7.9, "PW6B95-D3(BJ)": -5.5, "PBE0-D3(BJ)": -6.8, "r²SCAN-D4": 4.4, "CCSD(T)": 2.7, "range": "12.3 kJ/mol, of values near zero", "signs": "differ"}, "of_which_zero_point_kJ_mol": 0.5, "reaction_entropy_at_298_K_J_mol_K": 19.2, "ωB97M-V_reaction_free_energy_at_1_bar_kJ_mol": {"100 °C": -15.5, "200 °C": -17.9, "300 °C": -20.4, "400 °C": -23.0}, "paths": [{"whole_spin": "singlet", "tries": 64, "path": "The lowest found. A lower one may exist.", "stages": [{"no_barrier": "On the potential the free reactants can fall together into an intermediate with both the old and the new bonds with no barrier. ωB97X-D3(BJ) single points at 27 places on that approach, from +5 to -184 kJ/mol over those molecules in their lowest spins, show none over 4 kJ/mol, though one between two of them wouldn't show, and that functional and basis tend to bind more than ωB97M-V does."}, {"no_barrier": "On the potential the free products can fall together into an intermediate with both the old and the new bonds with no barrier. ωB97X-D3(BJ) single points at 22 places on that approach, from +3 to -195 kJ/mol over those molecules in their lowest spins, show none over 4 kJ/mol, though one between two of them wouldn't show, and that functional and basis tend to bind more than ωB97M-V does."}], "lowest_complexes_found": [{"what": "an intermediate with both the old and the new bonds", "enthalpy_over_the_free_reactants_at_298_K_kJ_mol": {"ωB97M-V": -171.1, "PW6B95-D3(BJ)": -175.7, "PBE0-D3(BJ)": -183.7, "r²SCAN-D4": -177.1, "range": "12.6 kJ/mol, 7% of their mean size", "signs": "agree"}, "entropy_at_298_K_J_mol_K": -152.6, "parting": ["Rh–Cl 2.34 Å, order 0.53", "B–H 1.36 Å, order 0.52"], "forming": ["Rh–H 1.72 Å, order 0.40", "B–Cl 1.91 Å, order 0.78"], "other_bonds_between_the_two": ["Rh–B 2.43 Å, order 0.23"], "charge_on_the_first_reactants_atoms_e": 0.2}, {"what": "the reactants' complex", "enthalpy_over_the_free_reactants_at_298_K_kJ_mol": {"ωB97M-V": -97.0, "PW6B95-D3(BJ)": -99.8, "PBE0-D3(BJ)": -108.7, "r²SCAN-D4": -116.2, "range": "19.2 kJ/mol, 18% of their mean size", "signs": "agree"}, "entropy_at_298_K_J_mol_K": -147.6, "parting": ["Rh–Cl 2.31 Å, order 0.81", "B–H 1.34 Å, order 0.60"], "forming": ["Rh–H 1.76 Å, order 0.37", "B–Cl 3.62 Å, order 0.03"], "other_bonds_between_the_two": ["Rh–B 2.09 Å, order 0.76"], "charge_on_the_first_reactants_atoms_e": 0.12}]}], "rates": {"no_saddle": "The methods enter only by the reaction's free energy, so their agreement says nothing of the rate's error.", "°C": [100, 200, 300, 400], "log10_rate_constant_cm3_per_molecule_and_s": {"ωB97M-V": [-9.2, -9.2, -9.1, -9.1], "PW6B95-D3(BJ)": [-9.2, -9.2, -9.1, -9.1], "PBE0-D3(BJ)": [-9.2, -9.2, -9.1, -9.1], "r²SCAN-D4": [-9.4, -9.3, -9.2, -9.2], "CCSD(T)": [-9.4, -9.3, -9.2, -9.2], "range": [0.2, 0.1, 0.1, 0.1]}, "ωB97M-V_log10_chance_per_collision": [0.0, 0.0, 0.0, 0.0], "ωB97M-V_limited_at_300_°C_by": "the reactants' meeting, so this is only a ceiling, and the need to line up can make the real rate far lower"}, "doubts": ["Some of these results are doubtful; see the notes after them."], "notes_on_the_results": {"doubts": ["At 100 °C and 1 bar a complex's free energy in ωB97M-V is 98 kJ/mol under both the free reactants' and the products'. So once collisions have cooled it the pair can be held there, and the products may come far more slowly than this rate, which counts only free reactants."]}, "run_times": ["search over shapes, conformers and spins, with the learned potential OrbMol-v2, 4 runs (4 to 10 atoms): 12 to 21 s each on 4 vCPUs (AMD EPYC, Intel Xeon).", "ωB97X-D3(BJ) relaxations and vibrations, and single points in four functionals, in PySCF, 2 runs (10 atoms): 844 to 1,721 s each on 16 vCPUs (AMD EPYC).", "ωB97X-D3(BJ) relaxations and vibrations, and single points in four functionals, in PySCF, 2 runs (4 atoms): 14 to 18 s each on 4 vCPUs (AMD EPYC).", "search for a reaction's path, with the learned potential OrbMol-v2 (14 atoms): 396 s on 16 vCPUs (AMD EPYC).", "ωB97X-D3(BJ) single points along a path, in PySCF, 2 runs (14 atoms): 1,262 to 1,308 s each on 16 vCPUs (AMD EPYC).", "ωB97X-D3(BJ) relaxation of a complex, its vibrations, and single points in four functionals, in PySCF, 2 runs (14 atoms): 1,596 to 1,772 s each on 16 vCPUs (AMD EPYC, Intel Xeon).", "CCSD(T) in a triple-zeta basis, and MP2 in that and a quadruple-zeta one, in PySCF, 2 runs (10 atoms): 2,489 to 4,893 s each on 32 vCPUs (Intel Xeon).", "CCSD(T) in a triple-zeta basis, and MP2 in that and a quadruple-zeta one, in PySCF, 2 runs (4 atoms): 5 to 42 s each on 4 vCPUs (AMD EPYC)."]}